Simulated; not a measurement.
{"series": "Pairs of Si on a site of Hf with a defect between the sites in monoclinic HfO2, at the charge -1", "what_changes": "the partner", "about": "These values are gathered from the members' own records, and the series may have further members that aren't given here. A pair of members is compared in the methods that have both. The methods disagree on it if two put it in opposite orders, each by more than any stated margin, and it's otherwise too close to tell if one is within that margin. Signs are counted likewise. A percentage is null where the mean size is within the margin. Agreement between methods doesn't show that they're right.", "quantities": [{"quantity": "the relaxation volume with the Fermi level tied to the valence band's edge, in Å³", "methods_and_checks": ["Plane-wave PAW DFT, from supercells' stresses, with each method on its own lattice. Against measurements, and as a share of their mean size, HSE06 missed the volumes of 12 dopants in Si, Ge, GaAs and diamond by 20% on average, the pressure shifts of 16 levels in Si, Ge, GaAs and InP by 19%, and the traceless dipoles of 6 defects in Si and diamond by 26%, with every clear sign right. Most of those levels' shifts are largely the band's own. No other host was checked, and so no oxide or nitride."], "members": [{"member": "an interstitial F", "HSE06": 15.4, "DD-r²SCAN": 17.5, "r²SCAN": 17.3}, {"member": "an interstitial H", "HSE06": 8.6, "DD-r²SCAN": 10.5, "r²SCAN": 10.1}, {"member": "an interstitial Li", "HSE06": 9.5, "DD-r²SCAN": 11.0, "r²SCAN": 10.7}, {"member": "an interstitial N", "HSE06": 8.5, "DD-r²SCAN": 11.1, "r²SCAN": 11.0}], "agreement": {"margin": 0.7, "all methods": {"on_each_member's_sign": {"agree": 4, "disagree": 0}, "on_each_pair's_order": {"agree": 3, "disagree": 0, "too_close_to_tell": 3}}, "DD-r²SCAN against HSE06": {"on_each_member's_sign": {"agree": 4, "disagree": 0}, "on_each_pair's_order": {"agree": 3, "disagree": 0, "too_close_to_tell": 3}, "mean_difference": 2.02, "mean_absolute_difference_as_percent_of_the_mean_size": 19.3, "mean_absolute_difference_in_changes_between_members_as_percent_of_their_mean_size": 16.2}, "r²SCAN against HSE06": {"on_each_member's_sign": {"agree": 4, "disagree": 0}, "on_each_pair's_order": {"agree": 3, "disagree": 0, "too_close_to_tell": 3}, "mean_difference": 1.77, "mean_absolute_difference_as_percent_of_the_mean_size": 16.9, "mean_absolute_difference_in_changes_between_members_as_percent_of_their_mean_size": 19.9}}}]}